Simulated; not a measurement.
{"formula": "Pd14PtZn", "space_group": "P4/mmm", "property": "magnetic ground state among collinear orders", "method": {"name": "r²SCAN", "program": "dft", "known_error": "On metals with no moment on V to Ni or in an f shell in our tests, it told rightly whether a magnet has a net moment or is an antiferromagnet in 4 of 7, gave moments to 7 of 18 that have no magnetic order, and made weak magnets' moments several times too large. Its competing phases and elements may have used any of our builds. Put on one zero, their energies agreed within 0.13 meV per atom in nine of ten, but about one magnetic run in fifty ended in another state."}, "notes": ["The moments are spins alone, and a site's is that within a sphere whose radius is about 0.4 of its atom's shortest bond.", "A label such as Pd1 counts that element's sites, in the structure's order.", "The values with spin–orbit coupling rest on a further run, with no atom moved and the spins started along c. All the others leave it out.", "The magnetic orders were compared without spin–orbit coupling, which is strong on Pt, and can change which is lowest."], "caution": "Some of these results are doubtful; see the notes after them.", "structure": {"cell": {"a": 5.513, "c": 7.825}, "sites": [["Pd", "1a", 0, 0, 0], ["Pd", "1c", 0.5, 0.5, 0], ["Pd", "2e", 0, 0.5, 0.5], ["Pd", "2f", 0, 0.5, 0], ["Pd", "8r", 0.2515, 0.2515, 0.253], ["Pt", "1b", 0, 0, 0.5], ["Zn", "1d", 0.5, 0.5, 0.5]], "relaxed_in": "r²SCAN", "starting_structure": "a guess, made by putting other elements into another crystal's structure, and relaxing or resizing it with learned potentials"}, "values": {"magnetic_order": "ferromagnetic", "kind_of_order_is_decided_in_this_method": true, "net_moment_μB_per_formula_unit": 5.09, "magnetisation_T": 0.25, "site_moments_μB": {"Pd1": 0.28, "Pd2": 0.35, "Pd3": 0.33, "Pd4": 0.4, "Pd5": 0.35, "Pt": 0.45}, "spin_polarisation_at_fermi_level_percent": -53, "with_spin_orbit": {"sizes_of_spin_moments_μB": {"Pd": 0.27, "Pt": 0.33}, "net_spin_moment_μB_per_formula_unit": 3.97}, "without_it_on_the_same_k_points": {"sizes_of_spin_moments_μB": {"Pd": 0.33, "Pt": 0.42}, "net_spin_moment_μB_per_formula_unit": 4.81}, "list_of_orders": [{"order": "parallel spins", "energy_meV_per_magnetic_atom": 0}, {"order": "no moments", "energy_meV_per_magnetic_atom": 7.1}]}, "ground_state": {"method": "r²SCAN", "program": "dft", "energy_above_hull_meV_per_atom": 3}, "notes_on_the_results": {"notes": ["By their coarse meshes of k-points, the list's energies can be several meV off.", "The polarisation is averaged over about 0.1 eV, and is negative since it favours the minority spin.", "Learned potentials relaxed some other structures of this formula and put them higher, and DFT didn't calculate them, so one may still be lower.", "DFT often gives a metal weak moments that the real one lacks, so this one's may not be real.", "This is the lowest state found from 13 collinear starts. The list's distances and energies, per Pd or Pt atom, are from rougher runs with fewer k-points, on the structure relaxed from parallel spins. With the two compared states relaxed and with the full k-points, the best other state lies 5.5 meV per Pd or Pt atom higher."]}}